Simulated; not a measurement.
{"formula": "La4Ir3", "space_group": "I-43d", "property": "plasma frequency and Fermi velocity", "method": {"name": "r²SCAN", "program": "The DFT code and BoltzTraP2 26.3.1", "known_error": "In our tests on 28 metals, its plasma frequencies missed the measured ones by 13% in the median and were mostly too high, most of all in the magnets Fe and FeSn, at 1.7 and 2.6 times the measured."}, "notes": ["BoltzTraP2 interpolated the bands from 413 irreducible k-points. The sums over the Fermi surface are at 300 K, without spin–orbit coupling. The plasma frequency is Drude's, unscreened. All electrons are taken to have one mean free path λ, which isn't calculated. Correlations that make electrons heavier are left out."], "structure": {"cell": {"a": 8.986}, "sites": [["La", "16c", 0.0573, 0.0573, 0.0573], ["Ir", "12a", 0.375, 0, 0.25]], "relaxed_in": "r²SCAN", "starting_structure": "a guess, made by putting other elements into another crystal's structure, and relaxing or resizing it with learned potentials"}, "values": {"plasma_frequency_eV": 2.64, "rms_fermi_velocity_1e5_m_per_s": 3.09, "resistivity_times_mean_free_path_1e-16_ohm_m2": 24.9}, "ground_state": {"method": "r²SCAN", "program": "dft", "energy_above_hull_meV_per_atom": 0, "magnetic_order": "none"}, "notes_on_the_results": {"notes": ["On their own k-mesh, these sums have 0.73 states per eV and atom at the Fermi level."]}, "run_times": {"this_property": ["r²SCAN single point with band energies, 2 runs (14 atoms, 5×5×5 k-mesh): 35 s (bands at 16 k-points) and 54 s (bands at 35 k-points) on 4 vCPUs (AMD EPYC).", "r²SCAN single point with band energies, 7 runs (14 atoms, 5×5×5 k-mesh): from 21 s (bands at 72 k-points) to 72 s (bands at 413 k-points) on 16 vCPUs (AMD EPYC), summing to 6.0 min.", "BoltzTraP2, band interpolation and Boltzmann transport, 5 runs (14 atoms, 6 bands): from 3 s (16 irreducible k-points) to 5 s (413 irreducible k-points) on 4 vCPUs (AMD EPYC), summing to 17 s.", "Together these used 1.7 vCPU-hours."]}}